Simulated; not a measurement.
{"series": "Reactions of BBr3 in the gas: abstraction at B–Br", "what_changes": "the other molecule", "about": "These values are gathered from the members' own records, and the series may have further members that aren't given here. A pair of members is compared in the methods that have both. The methods disagree on it if two put it in opposite orders, each by more than any stated margin, and it's otherwise too close to tell if one is within that margin. Signs are counted likewise. A percentage is null where the mean size is within the margin. Agreement between methods doesn't show that they're right.", "quantities": [{"quantity": "the reaction's enthalpy at 298 K, in kJ/mol", "methods_and_checks": ["Single points in def2-TZVPD in PySCF, on ωB97X-D3(BJ) structures (or in a few cases ωB97X-V's) that the learned potential OrbMol-v2 proposed, with harmonic thermal terms. Each is one reaction of free molecules in the gas, which was listed by rule, and the pair may react faster in another way. Against measurements on small molecules, ωB97M-V missed three of our five marks. Its reaction enthalpies are off by 7 kJ/mol on average (8%) in 27 cases with no transition metal, which passed, and by 20 (24%) in 14 with one, which missed. Its 16 rates of abstraction are off threefold on average, which passed. Its 12 other rates are off twentyfold, and their changes between like cases by 106%, which missed. The worst are its only two of transition metals: Ti(NMe2)4 with NH3 is ten million times too slow, for no known reason, and Fe(CO)4 with H2, which changes spin, 20,000 times too fast. Its 20 activation energies are off by 7 kJ/mol (42%), which missed. In that order CCSD(T), which lacks that Ti case, is off by 6%, 16%, elevenfold, eightfold and 21%. Four more cases have no calculated rate. Nearly all the rates are of silanes and germanes, and none is of Mo, W, Ru, Rh or Ir, nor of an exchange between centres, a silylation, an addition to an oxo or a transfer of O."], "members": [{"member": "BBr3 + CH3 → BBr2 + CH3Br", "ωB97M-V": 125.5, "PW6B95-D3(BJ)": 115.0, "PBE0-D3(BJ)": 116.6, "r²SCAN-D4": 121.9}, {"member": "BBr3 + GeH3 → BBr2 + GeH3Br", "ωB97M-V": 73.1, "PW6B95-D3(BJ)": 60.6, "PBE0-D3(BJ)": 61.3, "r²SCAN-D4": 56.5}, {"member": "BBr3 + H → BBr2 + HBr", "ωB97M-V": 57.4, "PW6B95-D3(BJ)": 49.0, "PBE0-D3(BJ)": 52.6, "r²SCAN-D4": 38.8}, {"member": "BBr3 + SiCl3 → BBr2 + SiBrCl3", "ωB97M-V": 32.1, "PW6B95-D3(BJ)": 34.1, "PBE0-D3(BJ)": 34.5, "r²SCAN-D4": 29.7}, {"member": "BBr3 + SiH3 → BBr2 + SiH3Br", "ωB97M-V": 30.3, "PW6B95-D3(BJ)": 25.8, "PBE0-D3(BJ)": 29.7, "r²SCAN-D4": 24.8}], "agreement": {"margin": 4.0, "all methods": {"on_each_member's_sign": {"agree": 5, "disagree": 0}, "on_each_pair's_order": {"agree": 9, "disagree": 0, "too_close_to_tell": 1}}, "PW6B95-D3(BJ) against ωB97M-V": {"on_each_member's_sign": {"agree": 5, "disagree": 0}, "on_each_pair's_order": {"agree": 9, "disagree": 0, "too_close_to_tell": 1}, "mean_difference": -6.78, "mean_absolute_difference_as_percent_of_the_mean_size": 11.9, "mean_absolute_difference_in_changes_between_members_as_percent_of_their_mean_size": 15.1}, "PBE0-D3(BJ) against ωB97M-V": {"on_each_member's_sign": {"agree": 5, "disagree": 0}, "on_each_pair's_order": {"agree": 9, "disagree": 0, "too_close_to_tell": 1}, "mean_difference": -4.74, "mean_absolute_difference_as_percent_of_the_mean_size": 9.0, "mean_absolute_difference_in_changes_between_members_as_percent_of_their_mean_size": 15.9}, "r²SCAN-D4 against ωB97M-V": {"on_each_member's_sign": {"agree": 5, "disagree": 0}, "on_each_pair's_order": {"agree": 9, "disagree": 0, "too_close_to_tell": 1}, "mean_difference": -9.34, "mean_absolute_difference_as_percent_of_the_mean_size": 14.7, "mean_absolute_difference_in_changes_between_members_as_percent_of_their_mean_size": 19.6}}}, {"quantity": "the enthalpy of the fastest path's highest saddle over the free reactants at 298 K, in kJ/mol", "methods_and_checks": ["Single points in def2-TZVPD in PySCF, on ωB97X-D3(BJ) structures (or in a few cases ωB97X-V's) that the learned potential OrbMol-v2 proposed, with harmonic thermal terms. Each is one reaction of free molecules in the gas, which was listed by rule, and the pair may react faster in another way. Against measurements on small molecules, ωB97M-V missed three of our five marks. Its reaction enthalpies are off by 7 kJ/mol on average (8%) in 27 cases with no transition metal, which passed, and by 20 (24%) in 14 with one, which missed. Its 16 rates of abstraction are off threefold on average, which passed. Its 12 other rates are off twentyfold, and their changes between like cases by 106%, which missed. The worst are its only two of transition metals: Ti(NMe2)4 with NH3 is ten million times too slow, for no known reason, and Fe(CO)4 with H2, which changes spin, 20,000 times too fast. Its 20 activation energies are off by 7 kJ/mol (42%), which missed. In that order CCSD(T), which lacks that Ti case, is off by 6%, 16%, elevenfold, eightfold and 21%. Four more cases have no calculated rate. Nearly all the rates are of silanes and germanes, and none is of Mo, W, Ru, Rh or Ir, nor of an exchange between centres, a silylation, an addition to an oxo or a transfer of O."], "members": [{"member": "BBr3 + CH3 → BBr2 + CH3Br", "ωB97M-V": 114.5, "PW6B95-D3(BJ)": 98.0, "PBE0-D3(BJ)": 89.0, "r²SCAN-D4": 95.3}, {"member": "BBr3 + GeH3 → BBr2 + GeH3Br", "ωB97M-V": 71.8, "PW6B95-D3(BJ)": 54.8, "PBE0-D3(BJ)": 48.3, "r²SCAN-D4": 48.7}, {"member": "BBr3 + H → BBr2 + HBr", "ωB97M-V": 74.3, "PW6B95-D3(BJ)": 58.3, "PBE0-D3(BJ)": 51.0, "r²SCAN-D4": 39.2}, {"member": "BBr3 + SiCl3 → BBr2 + SiBrCl3", "ωB97M-V": 45.7, "PW6B95-D3(BJ)": 38.8, "PBE0-D3(BJ)": 34.7, "r²SCAN-D4": 36.7}, {"member": "BBr3 + SiH3 → BBr2 + SiH3Br", "ωB97M-V": 28.2, "PW6B95-D3(BJ)": 16.5, "PBE0-D3(BJ)": 14.7, "r²SCAN-D4": 14.6}], "agreement": {"margin": 4.0, "all methods": {"on_each_member's_sign": {"agree": 5, "disagree": 0}, "on_each_pair's_order": {"agree": 8, "disagree": 0, "too_close_to_tell": 2}}, "PW6B95-D3(BJ) against ωB97M-V": {"on_each_member's_sign": {"agree": 5, "disagree": 0}, "on_each_pair's_order": {"agree": 9, "disagree": 0, "too_close_to_tell": 1}, "mean_difference": -13.6, "mean_absolute_difference_as_percent_of_the_mean_size": 20.4, "mean_absolute_difference_in_changes_between_members_as_percent_of_their_mean_size": 12.4}, "PBE0-D3(BJ) against ωB97M-V": {"on_each_member's_sign": {"agree": 5, "disagree": 0}, "on_each_pair's_order": {"agree": 9, "disagree": 0, "too_close_to_tell": 1}, "mean_difference": -19.4, "mean_absolute_difference_as_percent_of_the_mean_size": 28.9, "mean_absolute_difference_in_changes_between_members_as_percent_of_their_mean_size": 19.4}, "r²SCAN-D4 against ωB97M-V": {"on_each_member's_sign": {"agree": 5, "disagree": 0}, "on_each_pair's_order": {"agree": 8, "disagree": 0, "too_close_to_tell": 2}, "mean_difference": -20.0, "mean_absolute_difference_as_percent_of_the_mean_size": 29.9, "mean_absolute_difference_in_changes_between_members_as_percent_of_their_mean_size": 30.7}}}]}